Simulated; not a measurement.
{"formula": "Mg2RuGa3", "space_group": "Cmcm", "property": "Bader charges", "method": {"name": "r²SCAN, with Bader's analysis of the density", "program": "our DFT code", "known_error": "In our tests on over 100 crystals, our DFT code's and VASP's mean charges of an element differed by 0.01 e in the median, and by about 0.3 e at most, in perchlorates, where our DFT code's match a calculation with all the electrons."}, "notes": ["Sites are numbered by element in the order of the structure's list, and are given only where an element's atoms differ by 0.05 e or more.", "A Bader charge is not an oxidation state: in a salt it's usually smaller, and in an alloy it also counts how the atoms share the space.", "Our own script averages the atoms' charges, and gives any maximum of the density on a bond between two like atoms of a non-metal or metalloid to those atoms.", "Electrons between the atoms, as in an electride, count as an atom's unless the density has a maximum there."], "caution": "The crystal's structure or ground state is in some doubt; see the notes after the results.", "values": {"mean_charges_e": {"Mg": 1.58, "Ru": -1.44, "Ga": -0.58}, "charges_of_unlike_sites_e": {"Ga1": -0.54, "Ga2": -0.6}, "mean_basin_volumes_Å3": {"Mg": 6.3, "Ru": 24.9, "Ga": 20.1}}, "structure": {"cell": {"a": 5.262, "b": 8.817, "c": 8.445}, "sites": [["Mg", "8f", 0, 0.3261, 0.0668], ["Ru", "4c", 0, 0.8376, 0.25], ["Ga", "4a", 0, 0, 0], ["Ga", "8g", 0.24, 0.5907, 0.25]], "relaxed_in": "r²SCAN", "starting_structure": "a guess, made by putting other elements into another crystal's structure, and relaxing or resizing it with learned potentials"}, "ground_state": {"method": "r²SCAN", "program": "our DFT code", "energy_above_hull_meV_per_atom": 0, "magnetic_order": "none"}, "notes_on_the_results": {"notes": ["The remaining notes are on the crystal's structure and ground state.", "Learned potentials relaxed some other structures of this formula and put them higher, and DFT didn't calculate them, so one may still be lower."]}, "run_times": {"this_property": ["Our DFT code, r²SCAN single point with Bader charges (12 atoms, 500 k-points): 15 s on 16 vCPUs (AMD EPYC)."]}}